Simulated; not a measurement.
{"formula": "MgHf4Pd15", "space_group": "P4/mmm", "property": "plasma frequency and Fermi velocity", "method": {"name": "r²SCAN", "program": "The DFT code and BoltzTraP2 26.3.1", "known_error": "In our tests on 28 metals, its plasma frequencies missed the measured ones by 13% in the median and were mostly too high, most of all in the magnets Fe and FeSn, at 1.7 and 2.6 times the measured."}, "notes": ["BoltzTraP2 interpolated the bands from 1143 irreducible k-points. The sums over the Fermi surface are at 300 K, without spin–orbit coupling. The plasma frequency is Drude's, unscreened. All electrons are taken to have one mean free path λ, which isn't calculated. Correlations that make electrons heavier are left out."], "structure": {"cell": {"a": 3.975, "c": 19.858}, "sites": [["Mg", "1a", 0, 0, 0], ["Hf", "2g", 0, 0, 0.1946], ["Hf", "2g", 0, 0, 0.3988], ["Pd", "1c", 0.5, 0.5, 0], ["Pd", "2e", 0, 0.5, 0.5], ["Pd", "2h", 0.5, 0.5, 0.2012], ["Pd", "2h", 0.5, 0.5, 0.4004], ["Pd", "4i", 0, 0.5, 0.1008], ["Pd", "4i", 0, 0.5, 0.3005]], "relaxed_in": "r²SCAN", "starting_structure": "a guess, made by putting other elements into another crystal's structure, and relaxing or resizing it with learned potentials"}, "values": {"plasma_frequency_eV": 3.35, "rms_fermi_velocity_1e5_m_per_s": 5.99, "resistivity_times_mean_free_path_1e-16_ohm_m2": 28.6, "lowest_plasma_frequency_eV": 2.91, "highest_plasma_frequency_eV": 3.55, "resistivity_times_mean_free_path_along_best_axis_1e-16_ohm_m2": 23.9, "resistivity_times_mean_free_path_along_worst_axis_1e-16_ohm_m2": 46.7}, "ground_state": {"method": "r²SCAN", "program": "dft", "energy_above_hull_meV_per_atom": 0, "magnetic_order": "none"}, "notes_on_the_results": {"notes": ["The plasma frequency is 3.55 eV in the ab plane and 2.91 along c, with a root mean square of 3.35. On their own k-mesh, these sums have 0.19 states per eV and atom at the Fermi level.", "The resistivity times λ is 23.9 × 10⁻¹⁶ Ω m² in the ab plane and 46.7 along c, with a harmonic mean of 28.6."]}, "run_times": {"this_property": ["r²SCAN single point with band energies, 11 runs (20 atoms, 144 k-points): from 18 s (bands at 44 k-points) to 2.0 min (bands at 468 k-points) on 16 vCPUs (Intel Xeon), summing to 13 min.", "BoltzTraP2, band interpolation and Boltzmann transport, 5 runs (20 atoms, 9 bands): from 7 s (44 irreducible k-points) to 14 s (1,143 irreducible k-points) on 4 vCPUs (Intel Xeon), summing to 43 s.", "Together these used 3.6 vCPU-hours."]}}